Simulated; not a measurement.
{"formula": "RhZr6Br15", "space_group": "Im-3m", "property": "effective masses", "method": {"name": "r²SCAN+rVV10 without spin–orbit coupling or phonons, as the bare bands' conductivity masses, averaged over each edge's carriers at 300 K", "program": "The DFT code and BoltzTraP2 26.3.1", "known_error": "We have no test on the edges of a gap that may lie between d levels, whose masses depend strongly on the functional."}, "notes": ["The distance to the next band is the least at one k-point, among the states within 0.1 eV of the edge.", "Spin–orbit coupling splits a degenerate valence top, and in our tests on nine cubic crystals made the holes' density-of-states mass 1.8 times lighter.", "The remaining notes are on the crystal's structure and ground state.", "In our tests on compounds of Rh, Ir, Pd, Pt or Au with oxygen or a halogen, the gap in r²SCAN+rVV10 was typically 30 to 50% narrower than HSE06's, which may itself be too wide."], "values": {"electron_mass_mₑ": 1.5, "electron_density_of_states_mass_mₑ": 3.3, "effective_density_of_conduction_states_at_300_K_per_cm3": 1.5e+20, "conduction_bottom_at": "Γ", "distance_to_the_next_conduction_band_eV": 0.0, "hole_mass_mₑ": 0.87, "hole_density_of_states_mass_mₑ": 1.6, "effective_density_of_valence_states_at_300_K_per_cm3": 5.2e+19, "valence_top_at": "Γ", "distance_to_the_next_valence_band_eV": 0.0}, "structure": {"cell": {"a": 10.757}, "sites": [["Rh", "2a", 0, 0, 0], ["Zr", "12e", 0.2387, 0, 0], ["Br", "6b", 0, 0.5, 0.5], ["Br", "24h", 0, 0.2502, 0.2502]], "relaxed_in": "r²SCAN+rVV10", "starting_structure": "a guess, made by putting other elements into another crystal's structure, and relaxing or resizing it with learned potentials"}, "ground_state": {"method": "r²SCAN+rVV10", "program": "dft", "energy_above_hull_meV_per_atom": 0, "magnetic_order": "none"}, "notes_on_the_results": {"notes": ["Three bands meet at the conduction bottom, to within 5 meV.", "Three bands meet at the valence top, to within 5 meV."]}, "run_times": {"this_property": ["r²SCAN+rVV10 single point with band energies, 5 runs (22 atoms, 3×3×3 k-mesh): from 11 s (bands at 10 k-points) to 1.7 min (bands at 320 k-points) on 16 vCPUs (Intel Xeon), summing to 3.6 min.", "BoltzTraP2, band interpolation and Boltzmann transport (22 atoms, 12 bands, 162 irreducible k-points): 5 s on 4 vCPUs (AMD EPYC).", "Together these used 58 vCPU-minutes."]}}